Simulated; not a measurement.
{"material": "Im-3 IrP₃(100) on I4mm BaSrTi₂O₆(110) [perovskite (100)]", "family": "junctions of semiconductors and insulators", "design": {"substrate": "BaSrTi2O6", "film": "IrP3", "fit": 1}, "method": "One abrupt interface between two stoichiometric slabs in vacuum, at 0 K, with the film strained to the substrate. Indices are on the axes of each space group's standard setting. Each crystal was relaxed beforehand in r²SCAN+rVV10 in VASP. The learned potential PET-MAD ranked its faces and endings, and with D3 chose the arrangement, and but for magnetic metals and some other magnets set the film's thinning and inner displacements and each slab's far face, which DFT holds as they are. r²SCAN+rVV10 in our DFT code (PAW, 480 eV, dipole correction) relaxed up to 6 Å on each side of the interface, and the same atoms of each slab alone, for up to three pairs of endings. The values are those of the pair with the highest work of separation less the cost of its two cuts, which is the potential's less what the bare slabs gain in DFT. Band edges are those of the unstrained bulk crystals in HSE06, plus any spin–orbit shift from r²SCAN in VASP, lined up by the atoms' potentials in each slab's middle, and followed to the interface along any field there.", "check_against_measurements": {"summary": "The valence offsets were compared with published measurements on 103 pairs, whatever face was measured, and the conduction offsets on 40, many of them derived from measured gaps. They were 0.91 and 0.93 eV off (root mean square). Half of the valence offsets were within 0.38 eV, but 19 missed by over 1 eV, and the worst by 3.9 eV. Sorted afterwards, those with a face that is said to be made neutral by a partly filled plane, or with a warning of a field, did no better than predicting no change, and those with a gap of over 6 eV were about 1.2 eV off. The work and the dipole are unchecked. About a fifth of the library was added after this comparison: most of its magnets, ordered alloys and semimetals, every crystal of over 24 atoms, and those with Pr, Nd or a noble gas.", "properties": {"valence offset": {"bar": "missed, with a mean error in a change of 0.92 eV, against a bar of 0.35 and 1.76 for predicting no change", "least_change_taken_as_resolved": "0.95 eV"}, "conduction offset": {"bar": "missed, with a mean error in a change of 0.70 eV, against a bar of 0.35 and 1.42 for predicting no change", "least_change_taken_as_resolved": "0.95 eV"}}}, "known_limit": "Our DFT code often warns that a k-mesh, which is shifted off Γ, lacks the crystal's symmetry. For 107 bulk crystals with that warning, the HSE06 gaps were within 0.1 eV of VASP's. Its effect on the slabs is untested.", "warnings": ["BaSrTi₂O₆ is a small ordered cell, which stands for a crystal whose mixed atoms are usually disordered. Its gap and band edges may differ from a random one's by a few tenths of an eV.", "Nothing tests how far the two crystals would react in time, or whether this interface could be grown. Other faces, endings or oxygen contents can give very different values."], "caution": "Some of these results are doubtful; see the notes after them.", "substrate": {"formula": "BaSrTi2O6", "space_group": "I4mm", "lattice_lengths_A": [5.577, 5.577, 7.928], "face": "(110)", "cells_in_the_ending": 1, "outer_planes_before_relaxing": "BaSrO₂, Ti₂O₄ at 2.0 Å", "on_the_relaxed_bare_face": "each element's outermost atom lies at a depth of 0.0 Å for Ba, 0.0 Å for O, 0.3 Å for Sr and 1.9 Å for Ti", "hse06_gap_eV": 3.31, "r2scan_rvv10_gap_without_spin_orbit_coupling_eV": 2.23, "spin_orbit_coupling_included": true, "bare_ionisation_energy_eV": 4.18, "bare_electron_affinity_eV": 0.87}, "film": {"formula": "IrP3", "space_group": "Im-3", "lattice_lengths_A": [8.019, 8.019, 8.019], "face": "(100)", "cells_in_the_ending": 1, "outer_planes_before_relaxing": "P₂, P₄ at 1.1 Å, Ir₄ at 2.0 Å, P₄ at 2.9 Å (the cut goes through a plane of P₄, and leaves it partly filled, with P₂)", "on_the_relaxed_bare_face": "each element's outermost atom lies at a depth of 0.0 Å for P and 1.4 Å for Ir", "note": "The lattice lengths are the unstrained crystal's, and the bare levels the strained film's.", "hse06_gap_eV": 0.7, "r2scan_rvv10_gap_without_spin_orbit_coupling_eV": 0.28, "spin_orbit_coupling_included": true, "bare_ionisation_energy_eV": 4.98, "bare_electron_affinity_eV": 4.29}, "fit": "1 cell of IrP₃(100) on 2 of BaSrTi₂O₆(110), with [010] along [1-10], in 62.5 Å² and 196 atoms; the film is strained by −1.1% and −1.7% in the plane and +0.9% along its normal", "values": {"valence_offset_eV": 3.32, "conduction_offset_eV": 0.71, "work_of_separation_J_per_m2": 1.1, "shortest_distance_across_A": 1.64, "interface_dipole_eV": 4.12, "alignment": "a broken gap (type III), with the lower conduction edge in BaSrTi₂O₆ and the higher valence edge in IrP₃"}, "standard_errors": {"valence_offset_eV": 0.2, "conduction_offset_eV": 0.2, "interface_dipole_eV": 0.2}, "definitions": {"valence_offset_eV": "The film's valence edge less the substrate's.", "conduction_offset_eV": "The film's conduction edge less the substrate's.", "work_of_separation_J_per_m2": "The energy to part the interface into two relaxed slabs, with the film still strained.", "shortest_distance_across_A": "The shortest distance between an atom of the substrate and one of the film.", "interface_dipole_eV": "How far joining raises the film's levels against the substrate's, from where a common vacuum level puts them.", "standard_errors": "Rough allowances for tied endings, a field in a slab, charge in r²SCAN's bands or a semimetal's gap on the k-mesh. They aren't statistical, and leave out the method's own error."}, "search": ["the learned potential PET-MAD, with D3's dispersion, relaxed 32 placings of 2 pairs of endings, and has a work of separation of 1.23 J/m² for this one", "BaSrTi₂O₆ ends, before relaxing and in one cell of its face, in BaSrO₂, Ti₂O₄ at 2.0 Å", "IrP₃ ends, before relaxing and in one cell of its face, in P₂, P₄ at 1.1 Å, Ir₄ at 2.0 Å, P₄ at 2.9 Å (the cut goes through a plane of P₄, and leaves it partly filled, with P₂)", "BaSrTi₂O₆'s indices are on its ordered cell's axes, and its (110) is the (100) face of its parent perovskite"], "other_endings": ["in the same DFT with BaSrTi₂O₆ ending in Ti₂O₄, BaSrO₂ at 2.0 Å, which ranks 0.10 J/m² behind: valence offset +3.06 eV, conduction offset +0.45 eV, dipole +0.74 eV and work of separation 1.00 J/m², with a bare ionisation energy of 7.30 eV for BaSrTi₂O₆ and P–O nearest across (its joined cell's furthest atom, of P, moved 1.28 Å; less sure, for a field in a slab, charge in r²SCAN's own bands, states deep in a bare slab's gap, a rearranged joined cell and a rearranged bare slab)"], "bonding": "shortest distance across 1.64 Å (P–O, the film's atom first); contacts within 1.17 times their covalent radii and 0.7 Å of both atoms' shortest: P–O 3.2 per nm² at 1.64 Å, P–Sr 1.6 per nm² at 2.92 Å, P–Ba 4.8 per nm² at 2.97–3.48 Å", "structure": {"cell_A": [[5.563, 5.591, 0.0], [-5.62, 5.591, 0.0], [0.0, 0.0, 56.0]], "symbols": "O Ti Ti O O O Ba Sr O O O Ti Ti O O O Ba Sr O O O Ti Ti O O O Ba Sr O O O Ti Ti O O O Ba Sr O O O Ti Ti O O O Ba Sr O O O Ti Ti O O O Ba Sr O O O Ti Ti O O O Ba Sr O O O Ti Ti O O O Ba Sr O O O Ti Ti O O O Ba Sr O O O Ti Ti O O O Ba Sr O O P P P P P P Ir Ir Ir Ir P P P P P P P P P P P P Ir Ir Ir Ir P P P P P P P P P P P P Ir Ir Ir Ir P P P P P P P P P P P P Ir Ir Ir Ir P P P P P P P P P P P P Ir Ir Ir Ir P P P P P P P P P P P P Ir Ir Ir Ir P P P P P P", "substrate_atoms": 100, "positions_from_the_learned_potential_A": [[1.27, 4.21, 6.55], [2.83, 5.62, 6.67], [0.06, 2.83, 6.67], [4.03, 4.24, 6.57], [1.28, 1.48, 6.56], [-1.57, 7.03, 6.56], [-0.04, 5.62, 8.47], [2.8, 2.83, 8.39], [-0.12, 8.43, 8.52], [-2.89, 5.63, 8.53], [-1.52, 7.03, 10.49], [0.03, 2.81, 10.52], [2.82, 5.61, 10.52], [1.3, 1.45, 10.51], [4.09, 4.26, 10.5], [1.29, 4.23, 10.51], [2.76, 2.82, 12.46], [-0.04, 5.6, 12.46], [-2.88, 5.64, 12.46], [-0.09, 8.44, 12.46], [1.32, 4.25, 14.43], [2.77, 5.59, 14.44], [-0.01, 2.79, 14.44], [4.11, 4.25, 14.44], [1.33, 1.46, 14.44], [-1.49, 7.04, 14.44], [-0.05, 5.62, 16.41], [2.77, 2.8, 16.41], [-0.1, 8.44, 16.41], [-2.87, 5.65, 16.41], [-1.49, 7.04, 18.37], [-0.01, 2.79, 18.38], [2.77, 5.59, 18.38], [1.33, 1.46, 18.38], [4.11, 4.25, 18.38], [1.32, 4.25, 18.38], [-2.84, 8.39, 20.34], [-0.12, 5.69, 20.33], [-2.88, 5.64, 20.33], [-0.09, 8.44, 20.33], [1.35, 4.21, 22.55], [2.76, 5.65, 22.24], [-0.05, 2.82, 22.24], [4.09, 4.28, 22.43], [1.29, 1.46, 22.42], [-1.47, 7.02, 22.29], [-0.08, 5.64, 24.36], [-2.82, 8.36, 24.09], [-0.08, 8.41, 24.21], [-2.85, 5.63, 24.21], [1.24, 9.8, 6.55], [-2.76, 5.62, 6.67], [0.03, 8.42, 6.67], [-1.56, 4.24, 6.57], [1.25, 7.07, 6.56], [4.02, 7.03, 6.56], [-0.01, 0.03, 8.47], [-2.79, 2.83, 8.39], [-0.09, 2.84, 8.52], [2.7, 5.63, 8.53], [4.07, 7.03, 10.49], [0.01, 8.4, 10.52], [-2.77, 5.61, 10.52], [1.27, 7.04, 10.51], [-1.5, 4.26, 10.5], [1.26, 9.82, 10.51], [-2.83, 2.82, 12.46], [5.56, 5.6, 12.46], [2.71, 5.64, 12.46], [-0.06, 2.85, 12.46], [1.29, 9.84, 14.43], [-2.82, 5.59, 14.44], [-0.04, 8.39, 14.44], [-1.48, 4.25, 14.44], [1.3, 7.05, 14.44], [-1.46, 1.45, 14.44], [5.54, 5.62, 16.41], [2.75, 8.39, 16.41], [-0.07, 2.84, 16.41], [2.72, 5.65, 16.41], [-1.46, 1.45, 18.37], [-0.04, 8.39, 18.38], [-2.82, 5.59, 18.38], [1.3, 7.05, 18.38], [-1.48, 4.25, 18.38], [1.29, 9.84, 18.38], [-2.87, 2.85, 20.34], [-5.56, 5.54, 20.34], [2.72, 5.63, 20.42], [-0.05, 2.84, 20.42], [1.31, 9.82, 22.31], [-2.85, 5.6, 22.4], [-0.06, 8.4, 22.4], [-1.43, 4.2, 22.4], [1.35, 6.99, 22.39], [4.09, 7.04, 22.5], [0.0, 11.12, 24.47], [-2.95, 2.94, 24.25], [-0.18, 2.84, 24.81], [2.72, 5.77, 24.81], [3.23, 6.33, 49.45], [-0.74, 2.34, 49.45], [-2.32, 7.89, 48.81], [-0.81, 6.38, 48.8], [-3.63, 5.06, 48.57], [0.5, 9.21, 48.58], [1.22, 1.57, 48.01], [1.27, 7.1, 48.01], [-1.52, 4.3, 48.01], [4.01, 4.38, 48.01], [0.48, 3.57, 47.15], [2.01, 5.1, 47.14], [-0.74, 0.75, 47.12], [-2.33, 2.33, 47.12], [-3.18, 7.09, 46.05], [0.05, 7.18, 46.05], [-1.6, 5.52, 46.05], [-1.52, 8.74, 46.05], [-2.35, 2.36, 44.91], [-0.71, 0.73, 44.9], [2.02, 5.12, 44.84], [0.47, 3.56, 44.84], [1.23, 7.13, 44.01], [1.26, 1.54, 44.01], [4.04, 4.34, 44.01], [-1.55, 4.33, 44.01], [0.44, 9.15, 43.15], [-3.57, 5.12, 43.15], [-0.75, 6.32, 43.1], [-2.38, 7.95, 43.1], [2.42, 7.1, 41.99], [0.07, 1.57, 41.99], [3.98, 5.53, 41.99], [-1.49, 3.14, 41.99], [-2.38, 7.95, 40.88], [-0.75, 6.32, 40.88], [-3.57, 5.12, 40.83], [0.44, 9.15, 40.83], [1.26, 1.54, 39.97], [1.23, 7.13, 39.97], [-1.55, 4.34, 39.97], [4.04, 4.33, 39.97], [0.47, 3.56, 39.11], [2.03, 5.12, 39.11], [-0.72, 0.72, 39.06], [-2.35, 2.36, 39.06], [-3.17, 7.1, 37.95], [0.04, 7.17, 37.95], [-1.61, 5.53, 37.95], [-1.52, 8.74, 37.95], [-2.35, 2.36, 36.83], [-0.72, 0.72, 36.84], [2.02, 5.12, 36.78], [0.47, 3.56, 36.79], [1.23, 7.13, 35.92], [1.26, 1.54, 35.92], [4.04, 4.34, 35.92], [-1.55, 4.33, 35.92], [0.44, 9.15, 35.07], [-3.57, 5.12, 35.07], [-0.75, 6.32, 35.01], [-2.38, 7.95, 35.01], [2.42, 7.1, 33.9], [0.07, 1.57, 33.9], [3.98, 5.53, 33.9], [-1.49, 3.14, 33.9], [-2.38, 7.95, 32.79], [-0.75, 6.32, 32.79], [-3.57, 5.12, 32.74], [0.44, 9.15, 32.74], [1.26, 1.54, 31.88], [1.23, 7.13, 31.88], [-1.55, 4.34, 31.88], [4.04, 4.33, 31.88], [0.47, 3.56, 31.08], [2.02, 5.12, 31.08], [-0.71, 0.72, 30.99], [-2.36, 2.36, 30.99], [-3.18, 7.08, 29.83], [0.04, 7.18, 29.84], [-1.61, 5.52, 29.85], [-1.52, 8.75, 29.83], [-2.35, 2.35, 28.8], [-0.73, 0.73, 28.8], [2.0, 5.1, 28.8], [0.49, 3.57, 28.8], [1.27, 7.08, 27.88], [1.2, 1.59, 27.86], [3.99, 4.39, 27.86], [-1.5, 4.3, 27.88], [0.5, 9.2, 27.28], [-3.62, 5.06, 27.29], [-0.85, 6.42, 27.19], [-2.36, 7.92, 27.0], [-0.58, 2.49, 26.35], [3.07, 6.17, 26.35]], "relaxed_positions_A": [[1.27, 4.21, 6.55], [2.83, 5.62, 6.67], [0.06, 2.83, 6.67], [4.03, 4.24, 6.57], [1.28, 1.48, 6.56], [-1.57, 7.03, 6.56], [-0.04, 5.62, 8.47], [2.8, 2.83, 8.39], [-0.12, 8.43, 8.52], [-2.89, 5.63, 8.53], [-1.52, 7.03, 10.49], [0.03, 2.81, 10.52], [2.82, 5.61, 10.52], [1.3, 1.45, 10.51], [4.09, 4.26, 10.5], [1.29, 4.23, 10.51], [2.76, 2.82, 12.46], [-0.04, 5.6, 12.46], [-2.88, 5.64, 12.46], [-0.09, 8.44, 12.46], [1.32, 4.25, 14.43], [2.77, 5.59, 14.44], [-0.01, 2.79, 14.44], [4.11, 4.25, 14.44], [1.33, 1.46, 14.44], [-1.49, 7.04, 14.44], [-0.05, 5.62, 16.41], [2.77, 2.8, 16.41], [-0.1, 8.44, 16.41], [-2.87, 5.65, 16.41], [-1.49, 7.04, 18.37], [-0.01, 2.79, 18.38], [2.77, 5.59, 18.38], [1.33, 1.46, 18.38], [4.11, 4.25, 18.38], [1.32, 4.25, 18.38], [-2.84, 8.39, 20.34], [-0.12, 5.68, 20.34], [-2.88, 5.64, 20.32], [-0.09, 8.44, 20.32], [1.36, 4.21, 22.52], [2.75, 5.64, 22.25], [-0.06, 2.81, 22.25], [4.12, 4.28, 22.42], [1.3, 1.46, 22.42], [-1.46, 7.02, 22.3], [-0.07, 5.64, 24.36], [-2.81, 8.36, 24.09], [-0.04, 8.43, 24.2], [-2.87, 5.59, 24.2], [1.24, 9.8, 6.55], [-2.76, 5.62, 6.67], [0.03, 8.42, 6.67], [-1.56, 4.24, 6.57], [1.25, 7.07, 6.56], [4.02, 7.03, 6.56], [-0.01, 0.03, 8.47], [-2.79, 2.83, 8.39], [-0.09, 2.84, 8.52], [2.7, 5.63, 8.53], [4.07, 7.03, 10.49], [0.01, 8.4, 10.52], [-2.77, 5.61, 10.52], [1.27, 7.04, 10.51], [-1.5, 4.26, 10.5], [1.26, 9.82, 10.51], [-2.83, 2.82, 12.46], [5.56, 5.6, 12.46], [2.71, 5.64, 12.46], [-0.06, 2.85, 12.46], [1.29, 9.84, 14.43], [-2.82, 5.59, 14.44], [-0.04, 8.39, 14.44], [-1.48, 4.25, 14.44], [1.3, 7.05, 14.44], [-1.46, 1.45, 14.44], [5.54, 5.62, 16.41], [2.75, 8.39, 16.41], [-0.07, 2.84, 16.41], [2.72, 5.65, 16.41], [-1.46, 1.45, 18.37], [-0.04, 8.39, 18.38], [-2.82, 5.59, 18.38], [1.3, 7.05, 18.38], [-1.48, 4.25, 18.38], [1.29, 9.84, 18.38], [-2.86, 2.85, 20.34], [-5.57, 5.54, 20.34], [2.73, 5.63, 20.42], [-0.05, 2.83, 20.42], [1.31, 9.82, 22.29], [-2.85, 5.6, 22.4], [-0.05, 8.41, 22.4], [-1.43, 4.21, 22.38], [1.35, 7.0, 22.38], [4.1, 7.05, 22.49], [-0.01, 11.13, 24.49], [-2.94, 2.93, 24.26], [-0.19, 2.82, 24.81], [2.74, 5.78, 24.81], [3.2, 6.35, 49.51], [-0.77, 2.36, 49.51], [-2.35, 7.9, 48.87], [-0.84, 6.4, 48.86], [-3.66, 5.08, 48.63], [0.48, 9.23, 48.64], [1.19, 1.59, 48.07], [1.25, 7.12, 48.07], [-1.54, 4.31, 48.07], [3.99, 4.4, 48.07], [0.46, 3.59, 47.21], [1.98, 5.12, 47.2], [-0.77, 0.77, 47.18], [-2.35, 2.35, 47.18], [-3.2, 7.1, 46.11], [0.02, 7.2, 46.11], [-1.63, 5.54, 46.11], [-1.55, 8.76, 46.11], [-2.38, 2.37, 44.97], [-0.74, 0.75, 44.96], [2.0, 5.14, 44.9], [0.45, 3.58, 44.9], [1.21, 7.15, 44.07], [1.24, 1.56, 44.07], [4.02, 4.35, 44.07], [-1.57, 4.35, 44.07], [0.42, 9.16, 43.21], [-3.59, 5.14, 43.21], [-0.77, 6.33, 43.16], [-2.41, 7.97, 43.16], [2.4, 7.12, 42.05], [0.05, 1.59, 42.05], [3.96, 5.55, 42.05], [-1.51, 3.16, 42.05], [-2.4, 7.97, 40.94], [-0.77, 6.33, 40.94], [-3.59, 5.14, 40.89], [0.42, 9.17, 40.89], [1.24, 1.56, 40.03], [1.21, 7.15, 40.03], [-1.57, 4.35, 40.03], [4.02, 4.35, 40.03], [0.45, 3.57, 39.17], [2.0, 5.14, 39.17], [-0.74, 0.74, 39.12], [-2.38, 2.38, 39.12], [-3.19, 7.12, 38.01], [0.02, 7.18, 38.0], [-1.63, 5.55, 38.01], [-1.54, 8.75, 38.01], [-2.38, 2.37, 36.89], [-0.74, 0.74, 36.89], [2.0, 5.14, 36.84], [0.44, 3.57, 36.84], [1.21, 7.15, 35.98], [1.24, 1.56, 35.98], [4.02, 4.35, 35.98], [-1.57, 4.35, 35.98], [0.42, 9.16, 35.13], [-3.59, 5.14, 35.13], [-0.77, 6.33, 35.07], [-2.41, 7.97, 35.07], [2.4, 7.12, 33.96], [0.05, 1.59, 33.96], [3.96, 5.55, 33.96], [-1.51, 3.16, 33.96], [-2.4, 7.97, 32.85], [-0.77, 6.33, 32.85], [-3.59, 5.14, 32.8], [0.42, 9.17, 32.8], [1.24, 1.56, 31.94], [1.21, 7.15, 31.94], [-1.57, 4.35, 31.94], [4.02, 4.35, 31.94], [0.45, 3.57, 31.13], [2.0, 5.14, 31.13], [-0.74, 0.75, 31.05], [-2.38, 2.37, 31.04], [-3.19, 7.11, 29.89], [0.02, 7.19, 29.9], [-1.62, 5.54, 29.9], [-1.56, 8.76, 29.89], [-2.36, 2.35, 28.82], [-0.76, 0.76, 28.83], [1.99, 5.13, 28.84], [0.45, 3.59, 28.84], [1.25, 7.1, 27.91], [1.17, 1.62, 27.9], [3.96, 4.42, 27.9], [-1.52, 4.31, 27.91], [0.48, 9.23, 27.36], [-3.66, 5.07, 27.36], [-0.87, 6.43, 27.1], [-2.41, 7.97, 26.95], [-0.58, 2.53, 26.37], [3.04, 6.16, 26.37]], "largest_force_eV_per_A": 0.073}, "notes_on_the_results": {"warnings": ["The slab of BaSrTi₂O₆ carries a field, by which its levels are put 0.18 eV lower at the interface than in its middle. The values are less sure for that.", "The slab of IrP₃ carries a field, by which its levels are put 0.19 eV lower at the interface than in its middle. The values are less sure for that.", "Alone, the slab of IrP₃ has states deep in its gap, as a face that isn't fully reconstructed does. Its bare levels, the dipole and the work may therefore be far from a real surface's, and so may the line-up where the crystals hardly bond.", "In r²SCAN's narrower gaps the two crystals' bands overlap, so charge that passes between them may make the offsets too small.", "The joined cell has rearranged, moving an atom of P in IrP₃ by 1.2 Å, and another search could end elsewhere.", "Alone, the slab of IrP₃ has rearranged, moving an atom of P by 1.3 Å, much as in the joined cell. Its bare levels are that slab's, and the work is measured against it."]}, "run_times": ["structure search with the learned potential PET-MAD and D3 (196 atoms): 710 s on 16 vCPUs (AMD EPYC).", "r²SCAN+rVV10 potentials and edges of a bulk crystal in our DFT code, 2 runs (10 to 16 atoms): 5 to 10 s each on 16 vCPUs (AMD EPYC).", "HSE06 band edges of a bulk crystal in our DFT code, 2 runs (10 to 16 atoms): 11 to 12 s each on 16 vCPUs (AMD EPYC).", "r²SCAN+rVV10 relaxation of a slab in our DFT code, 5 runs (96 to 196 atoms): 113 to 993 s each on 16 vCPUs (AMD EPYC, Intel Xeon).", "r²SCAN+rVV10 single point of a slab in our DFT code, 2 runs (196 atoms): 225 to 257 s each on 60 vCPUs (Intel Xeon).", "r²SCAN+rVV10 single point of a slab in our DFT code, 3 runs (96 to 100 atoms): 117 to 144 s each on 16 vCPUs (AMD EPYC, Intel Xeon)."]}